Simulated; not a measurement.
{"formula": "Ba2MoO5", "space_group": "Pna2_1", "property": "effective masses", "method": {"name": "r²SCAN without spin–orbit coupling or phonons, as the bare bands' conductivity masses, averaged over each edge's carriers at 300 K", "program": "The DFT code and BoltzTraP2 26.3.1"}, "notes": ["A carrier's mass is the harmonic mean over directions.", "The distance to the next band is the least at one k-point, among the states within 0.1 eV of the edge.", "Coordinates of k are in the reciprocal axes of the conventional cell.", "The remaining notes are on the crystal's structure and ground state.", "In a wide-gap oxide of Ti, V, Nb, Ta, Mo or W, the gap in r²SCAN is typically 0 to 15% below the measured edge of absorption, by our tests."], "caution": "Some of these results are doubtful; see the notes after them.", "values": {"electron_mass_mₑ": 4.5, "electron_masses_by_direction_mₑ": {"along c": 2.5, "along b": 7.5, "along a": 7.5}, "electron_density_of_states_mass_mₑ": 10, "effective_density_of_conduction_states_at_300_K_per_cm3": 7.9e+20, "conduction_bottom_at": "near k = (0.5, 0.5, 0.06)", "distance_to_the_next_conduction_band_eV": 0.0, "hole_mass_mₑ": 7.6, "hole_masses_by_direction_mₑ": {"along c": 4.9, "along a": 6.5, "along b": 25}, "hole_density_of_states_mass_mₑ": 11, "effective_density_of_valence_states_at_300_K_per_cm3": 9.1e+20, "valence_top_at": "near k = (0, 0, 0.42)", "distance_to_the_next_valence_band_eV": 0.0}, "structure": {"cell": {"a": 7.474, "b": 11.373, "c": 5.825}, "sites": [["Ba", "4a", 0.0228, 0.2123, 0.0045], ["Ba", "4a", 0.1898, 0.4158, 0.5], ["Mo", "4a", 0.1894, 0.0692, 0.5054], ["O", "4a", 0.0138, 0.0029, 0.7158], ["O", "4a", 0.0354, 0.1958, 0.4754], ["O", "4a", 0.1638, 0.6192, 0.2282], ["O", "4a", 0.182, 0.6138, 0.7467], ["O", "4a", 0.2249, 0.4101, 0.9716]], "relaxed_in": "r²SCAN", "starting_structure": "a guess, made by putting other elements into another crystal's structure, and relaxing or resizing it with learned potentials"}, "ground_state": {"method": "r²SCAN", "program": "dft", "energy_above_hull_meV_per_atom": 0, "magnetic_order": "none"}, "notes_on_the_results": {"on_the_method": {"known_error": "We have no test on bands as narrow as its electrons' and holes', whose masses depend strongly on the functional, and whose real carriers often hop as small polarons."}}, "run_times": {"this_property": ["r²SCAN single point with band energies, 6 runs (32 atoms, 16 k-points): from 27 s (bands at 28 k-points) to 3.0 min (bands at 320 k-points) on 16 vCPUs (AMD EPYC), summing to 10 min.", "r²SCAN single point with band energies (32 atoms, 16 k-points, bands at 2 k-points): 20 s on 4 vCPUs (AMD EPYC).", "BoltzTraP2, band interpolation and Boltzmann transport (32 atoms, 17 bands, 457 irreducible k-points): 12 s on 4 vCPUs (AMD EPYC).", "Together these used 2.8 vCPU-hours."]}}